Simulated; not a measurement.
{"formula": "Sr2AgO2F", "space_group": "R-3m", "property": "Bader charges", "method": {"name": "r²SCAN, with Bader's analysis of the density", "program": "our DFT code", "known_error": "In our tests on over 100 crystals, our DFT code's and VASP's mean charges of an element differed by 0.01 e in the median, and by about 0.3 e at most, in perchlorates, where our DFT code's match a calculation with all the electrons."}, "notes": ["A Bader charge is not an oxidation state: in a salt it's usually smaller, and in an alloy it also counts how the atoms share the space.", "Our own script averages the atoms' charges, and gives any maximum of the density on a bond between two like atoms of a non-metal or metalloid to those atoms.", "The remaining notes are on the crystal's structure and ground state.", "r²SCAN puts Cu's and Ag's filled d levels too high, so such a compound's gap is typically 0.8 to 1.5 eV too narrow, and can close."], "structure": {"cell": {"a": 3.905, "c": 26.203}, "sites": [["Ag", "3a", 0, 0, 0], ["Sr", "6c", 0, 0, 0.2283], ["O", "6c", 0, 0, 0.0778], ["F", "3b", 0, 0, 0.5]], "relaxed_in": "r²SCAN", "starting_structure": "a guess, made by putting other elements into a structure that a learned potential had relaxed, and scaling its cell"}, "values": {"mean_charges_e": {"Ag": 0.38, "Sr": 1.6, "O": -1.34, "F": -0.89}, "mean_basin_volumes_Å3": {"Ag": 28.6, "Sr": 18.1, "O": 16.9, "F": 16.6}}, "ground_state": {"method": "r²SCAN", "program": "our DFT code", "energy_above_hull_meV_per_atom": 84, "magnetic_order": "none"}, "run_times": {"this_property": ["Our DFT code, r²SCAN single point with Bader charges (6 atoms, 432 k-points): 12 s on 4 vCPUs (AMD EPYC)."]}}